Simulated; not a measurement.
{"material": "P6₃/mmc MnSb(10-11) on P-42₁m BaS₃(100)", "family": "metals on semiconductors and insulators", "design": {"substrate": "BaS3", "film": "MnSb", "fit": 1}, "method": "One abrupt interface between two stoichiometric slabs in vacuum, at 0 K, with the film strained to the substrate. Indices are on the axes of each space group's standard setting. Each crystal was relaxed beforehand in r²SCAN+rVV10 in VASP. The learned potential PET-MAD ranked its faces and endings, and with D3 chose the arrangement, and but for magnetic metals and some other magnets set the film's thinning and inner displacements and each slab's far face, which DFT holds as they are. r²SCAN+rVV10 in our DFT code (PAW, 480 eV, dipole correction) relaxed up to 6 Å on each side of the interface, and the same atoms of each slab alone, for up to three pairs of endings. The values are those of the pair with the highest work of separation less the cost of its two cuts, which is the potential's less what the bare slabs gain in DFT. Band edges are those of the unstrained bulk crystals in HSE06, plus any spin–orbit shift from r²SCAN in VASP, lined up by the atoms' potentials in each slab's middle, and followed to the interface along any field there.", "check_against_measurements": {"summary": "The barriers were compared with published measurements on 249 pairs, whatever face was measured and with a pair's two barriers related by its measured gap, and were 0.45 eV off for electrons and 0.53 for holes (root mean square), with the largest misses on wide gaps. Their differences between two substrates under one metal beat predicting none, though for electrons only narrowly without the gaps of over 5 eV, but those between two metals on one substrate didn't: they were 0.44 eV off against 0.38, though 70% of those measured at 0.2 eV or more had the right sign. The works were compared with those of 62 pairs, mostly from liquid drops on ceramics or glass and then raised by 28% (the median by which the solid metals' calculated surface energies exceed their liquids' measured surface tensions), and were 0.76 J/m² too high on average, most of all on nitrides, SiC and diamond, and their differences were worse than predicting none (1.04 against 0.54 J/m²). The dipole is unchecked. Where two metals' barriers were calculated to differ by 0.65 eV or more, the measured difference was typically a third of that, so a ranking of metals is the calculation's, and may not hold in real contacts. The 25 electron barriers that were calculated at 0.6 eV or less, with 1.5 eV or more for holes, were 0.5 eV too low on average. About a fifth of the library was added after this comparison: most of its magnets, ordered alloys and semimetals, every crystal of over 24 atoms, and those with Pr, Nd or a noble gas. Eleven electron barriers with those metals, seven of them Cr's, were then 0.77 eV off, or 0.43 without Cr on BN, which was 2.2 eV too low. Three more were stopped unfinished.", "properties": {"electron barrier": {"bar": "missed, with an error in a change of substrate of 0.63 eV, against a bar of 0.40 and 1.31 for predicting no change", "least_change_taken_as_resolved": "0.65 eV"}, "hole barrier": {"bar": "missed, with an error in a change of substrate of 0.80 eV, against a bar of 0.40 and 1.71 for predicting no change", "least_change_taken_as_resolved": "0.8 eV"}}, "failed": {"a barrier's change between two metals on one substrate": "an error of 0.44 eV, against a bar of 0.40 and 0.38 for predicting no change", "work of separation": "an error in a change of 1.04 J/m², against a bar of 0.45 and 0.54 for predicting no change"}}, "known_limit": "Against measurements of liquid metals on crystals with a gap, this method's works of separation did worse than predicting no change. They are those of ideal, clean faces, and can be many times the measured ones, above all on diamond, SiC and nitrides.", "warnings": ["r²SCAN often makes a magnetic metal's moments too large, as it may MnSb's.", "Nothing tests how far the two crystals would react in time, or whether this interface could be grown. Other faces, endings or oxygen contents can give very different values."], "caution": "Some of these results are doubtful; see the notes after them.", "substrate": {"formula": "BaS3", "space_group": "P-42_1m", "lattice_lengths_A": [6.869, 6.869, 4.164], "face": "(100)", "cells_in_the_ending": 1, "outer_planes_before_relaxing": "S, BaS at 1.2 Å, S at 2.5 Å", "on_the_relaxed_bare_face": "each element's outermost atom lies at a depth of 0.0 Å for S and 1.5 Å for Ba", "hse06_gap_eV": 2.45, "r2scan_rvv10_gap_without_spin_orbit_coupling_eV": 1.77, "spin_orbit_coupling_included": true, "bare_ionisation_energy_eV": 5.9, "bare_electron_affinity_eV": 3.44}, "film": {"formula": "MnSb", "space_group": "P6_3/mmc", "lattice_lengths_A": [4.125, 4.125, 5.763], "face": "(10-11)", "cells_in_the_ending": 1, "outer_planes_before_relaxing": "Mn, MnSb at 1.4 Å, Sb at 1.8 Å", "on_the_relaxed_bare_face": "each element's outermost atom lies at a depth of 0.0 Å for Mn and 0.9 Å for Sb", "note": "The lattice lengths are the unstrained crystal's, and the bare levels the strained film's.", "bare_work_function_eV": 3.54}, "fit": "2 cells of MnSb(10-11) on 2 of BaS₃(100), with [1-210] along [001], in 57.2 Å² and 80 atoms; the film is strained by +1.3% and +0.9% in the plane and −1.2% along its normal", "values": {"electron_barrier_eV": 0.91, "hole_barrier_eV": 1.54, "work_of_separation_J_per_m2": 2.08, "shortest_distance_across_A": 2.3, "interface_dipole_eV": -0.81}, "standard_errors": {}, "definitions": {"electron_barrier_eV": "The substrate's conduction edge less the Fermi level.", "hole_barrier_eV": "The Fermi level less the substrate's valence edge.", "work_of_separation_J_per_m2": "The energy to part the interface into two relaxed slabs, with the film still strained.", "shortest_distance_across_A": "The shortest distance between an atom of the substrate and one of the film.", "interface_dipole_eV": "How far joining raises the film's levels against the substrate's, from where a common vacuum level puts them."}, "search": ["the learned potential PET-MAD, with D3's dispersion, relaxed 32 placings of 2 pairs of endings, and has a work of separation of 3.55 J/m² for this one", "BaS₃ ends, before relaxing and in one cell of its face, in S, BaS at 1.2 Å, S at 2.5 Å", "MnSb ends, before relaxing and in one cell of its face, in Mn, MnSb at 1.4 Å, Sb at 1.8 Å", "the potential has no spin, and was given V in place of Mn", "in the search, magnetic MnSb kept its bulk's structure throughout"], "other_endings": [], "bonding": "shortest distance across 2.30 Å (Mn–S, the film's atom first); contacts within 1.17 times their covalent radii and 0.7 Å of both atoms' shortest: Mn–S 14.0 per nm² at 2.30–2.61 Å, Sb–Ba 3.5 per nm² at 3.83–4.12 Å", "magnetism": ["bulk MnSb is ferromagnetic, with 3.8 µB on Mn and 3.7 µB for each formula unit, which came lowest from 6 collinear starts in VASP's r²SCAN before it was relaxed, by 80 meV for each magnetic atom; longer and non-collinear orders weren't tried, and the real crystal's may differ", "in our DFT code's spheres, which differ from VASP's, its magnetic atoms nearest the interface have 3.9 to 4.0 µB on Mn, against 4.2 µB on Mn at the bare face; inside the slab they have 3.9 µB on Mn", "with spins started as in the bulk, the joined cell has 59.3 µB, and its parts 60.8"], "moments_of_the_structures_atoms_bohr_magnetons": [0.0, -0.0, 0.0, 0.0, 0.0, 0.0, 0.0, 0.0, 0.0, 0.0, 0.0, 0.0, 0.0, 0.0, 0.0, 0.0, 0.0, 0.0, 0.0, 0.0, 0.01, 0.01, 0.02, 0.04, 0.0, -0.0, 0.0, 0.0, 0.0, 0.0, 0.0, 0.0, 0.0, 0.0, 0.0, 0.0, 0.0, 0.0, 0.0, 0.0, 0.0, 0.0, 0.0, 0.0, 0.02, 0.01, 0.03, 0.03, -0.25, 4.02, -0.25, 3.82, -0.19, 3.8, -0.17, 3.9, -0.16, 3.89, -0.18, 3.78, -0.2, 3.75, -0.21, 3.98, -0.25, 4.01, -0.25, 3.82, -0.19, 3.8, -0.16, 3.87, -0.16, 3.83, -0.18, 3.77, -0.18, 3.68, -0.22, 3.86], "structure": {"cell_A": [[4.164, 0.0, 0.0], [0.0, 13.738, 0.0], [0.0, 0.0, 44.8]], "symbols": "S Ba S S S Ba S S S Ba S S S Ba S S S Ba S S S Ba S S S Ba S S S Ba S S S Ba S S S Ba S S S Ba S S S Ba S S Sb Mn Sb Mn Sb Mn Sb Mn Sb Mn Sb Mn Sb Mn Sb Mn Sb Mn Sb Mn Sb Mn Sb Mn Sb Mn Sb Mn Sb Mn Sb Mn", "substrate_atoms": 48, "positions_from_the_learned_potential_A": [[2.14, 1.43, 6.65], [4.14, 3.36, 8.12], [3.26, 0.14, 7.79], [2.14, 5.71, 9.04], [1.99, 2.17, 10.19], [4.14, 13.69, 11.35], [0.86, 3.41, 11.42], [1.99, 4.67, 12.61], [2.18, 1.23, 13.59], [0.0, 3.43, 14.82], [3.3, 0.0, 14.82], [2.18, 5.64, 16.05], [1.99, 2.2, 17.02], [0.0, 0.0, 18.25], [0.86, 3.43, 18.25], [1.99, 4.67, 19.48], [2.18, 1.23, 20.46], [4.14, 3.45, 21.5], [3.23, 13.7, 21.74], [2.32, 5.58, 22.93], [0.98, 2.62, 24.27], [3.03, 0.43, 25.07], [0.65, 2.77, 26.38], [2.56, 5.45, 26.65], [2.14, 8.3, 6.65], [4.14, 10.23, 8.12], [3.26, 7.01, 7.79], [2.14, 12.58, 9.04], [1.99, 9.04, 10.19], [4.14, 6.82, 11.35], [0.86, 10.28, 11.42], [1.99, 11.53, 12.61], [2.18, 8.1, 13.59], [0.0, 10.3, 14.82], [3.3, 6.87, 14.82], [2.18, 12.51, 16.05], [1.99, 9.07, 17.02], [0.0, 6.87, 18.25], [0.86, 10.3, 18.25], [1.99, 11.53, 19.48], [2.18, 8.1, 20.46], [0.0, 10.29, 21.65], [3.37, 6.84, 21.63], [2.07, 12.39, 22.85], [2.41, 9.3, 24.21], [0.33, 7.05, 24.88], [2.7, 9.6, 26.34], [0.78, 12.31, 26.63], [2.72, 11.92, 38.15], [0.64, 0.05, 37.9], [2.72, 1.93, 37.65], [0.64, 11.31, 36.4], [0.64, 0.08, 35.15], [2.72, 1.96, 34.9], [2.72, 10.7, 34.65], [2.72, 13.22, 33.4], [2.72, 1.99, 32.15], [2.72, 10.74, 31.9], [0.64, 12.61, 31.65], [0.64, 1.39, 30.4], [2.72, 10.77, 29.15], [0.64, 12.64, 28.9], [2.72, 0.78, 28.65], [0.64, 10.16, 27.4], [0.64, 5.05, 38.15], [2.72, 6.92, 37.9], [0.64, 8.8, 37.65], [2.72, 4.44, 36.4], [2.72, 6.95, 35.15], [0.64, 8.83, 34.9], [0.64, 3.84, 34.65], [0.64, 6.35, 33.4], [0.64, 8.86, 32.15], [0.64, 3.87, 31.9], [2.72, 5.74, 31.65], [2.72, 8.25, 30.4], [0.64, 3.9, 29.15], [2.72, 5.77, 28.9], [0.64, 7.65, 28.65], [2.72, 3.29, 27.4]], "relaxed_positions_A": [[2.14, 1.43, 6.65], [4.14, 3.36, 8.12], [3.26, 0.14, 7.79], [2.14, 5.71, 9.04], [1.99, 2.17, 10.19], [4.14, 13.69, 11.35], [0.86, 3.41, 11.42], [1.99, 4.67, 12.61], [2.18, 1.23, 13.59], [0.0, 3.43, 14.82], [3.3, 0.0, 14.82], [2.18, 5.64, 16.05], [1.99, 2.2, 17.02], [0.0, 0.0, 18.25], [0.86, 3.43, 18.25], [1.99, 4.67, 19.48], [2.18, 1.23, 20.46], [4.14, 3.43, 21.54], [3.27, 13.73, 21.74], [2.27, 5.54, 22.88], [0.98, 2.84, 24.34], [2.86, 0.45, 25.24], [0.67, 2.57, 26.39], [2.47, 5.58, 26.83], [2.14, 8.3, 6.65], [4.14, 10.23, 8.12], [3.26, 7.01, 7.79], [2.14, 12.58, 9.04], [1.99, 9.04, 10.19], [4.14, 6.82, 11.35], [0.86, 10.28, 11.42], [1.99, 11.53, 12.61], [2.18, 8.1, 13.59], [0.0, 10.3, 14.82], [3.3, 6.87, 14.82], [2.18, 12.51, 16.05], [1.99, 9.07, 17.02], [0.0, 6.87, 18.25], [0.86, 10.3, 18.25], [1.99, 11.53, 19.48], [2.18, 8.1, 20.46], [0.02, 10.29, 21.71], [3.34, 6.81, 21.61], [2.12, 12.42, 22.86], [2.24, 9.19, 24.0], [0.28, 6.94, 24.97], [2.52, 9.31, 26.1], [0.71, 12.43, 26.71], [2.66, 12.06, 38.47], [0.58, 0.2, 38.22], [2.66, 2.08, 37.97], [0.58, 11.46, 36.72], [0.58, 0.23, 35.47], [2.66, 2.11, 35.22], [2.66, 10.85, 34.97], [2.66, 13.36, 33.72], [2.68, 2.14, 32.46], [2.65, 10.9, 32.17], [0.58, 12.73, 31.88], [0.62, 1.5, 30.74], [2.68, 10.8, 29.38], [0.62, 12.75, 29.01], [2.71, 0.98, 29.03], [0.51, 10.16, 27.29], [0.58, 5.19, 38.47], [2.66, 7.07, 38.22], [0.58, 8.95, 37.97], [2.66, 4.59, 36.72], [2.66, 7.1, 35.47], [0.58, 8.98, 35.22], [0.58, 3.98, 34.97], [0.58, 6.49, 33.72], [0.56, 9.01, 32.45], [0.59, 4.02, 32.23], [2.66, 5.88, 31.92], [2.62, 8.39, 30.73], [0.55, 4.0, 29.51], [2.61, 5.93, 29.1], [0.52, 7.88, 28.98], [2.69, 3.37, 27.55]], "largest_force_eV_per_A": 0.077}, "notes_on_the_results": {"warnings": ["The joined cell has rearranged, moving an atom of S in BaS₃ by 2.2 Å, and another search could end elsewhere.", "The crystals have begun to react or mix, and the values include that. These atoms have lost at least half of their shortest bonds to their own crystal, and are bonded to the other: 4 S of BaS₃ (from S to Mn)."]}, "run_times": ["structure search with the learned potential PET-MAD and D3 (80 atoms): 330 s on 16 vCPUs (AMD EPYC).", "r²SCAN+rVV10 potentials and edges of a bulk crystal in our DFT code (8 atoms): 10 s on 16 vCPUs (Intel Xeon).", "HSE06 band edges of a bulk crystal in our DFT code (8 atoms): 15 s on 16 vCPUs (Intel Xeon).", "r²SCAN+rVV10 relaxation of a slab in our DFT code, 3 runs (32 to 80 atoms): 124 to 1,572 s each on 16 vCPUs (Intel Xeon).", "r²SCAN+rVV10 single point of a slab in our DFT code, 3 runs (32 to 80 atoms): 40 to 238 s each on 16 vCPUs (Intel Xeon)."]}